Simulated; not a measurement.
{"property": "segregation of a dopant, solute or vacancy to a planar fault", "host": "RuAl", "host_structure": "B2", "fault": "antiphase boundary on (1 1 2), with a shift of 1/2[1 1 -1]", "guest": "Fe on a site of Ru", "series": ["Guests on sites of Ru at the antiphase boundary on (1 1 2), with a shift of 1/2[1 1 -1] in B2 RuAl"], "definition": "A segregation energy is that of the cell with the guest at a site, less that with it at the reference, 11.6 Å from the fault's middle. A negative one means that the fault binds the guest. As the clean fault relaxed, its two sides moved 0.5 Å sideways from the ideal structure's.", "method": "r²SCAN, with plane waves and PAW, in a fixed periodic cell of 160 sites, in which the faults lie 24 Å apart and the guest 8.4 Å from its images. The learned potential PET-MAD, which knows no charge, relaxed 15 starts, with the guest or its neighbours pushed off each site. r²SCAN relaxed every atom, from each ideal site, keeping each start's symmetry. The plane waves faded out smoothly about a cutoff of 510 eV, with Gaussian smearing of 0.2 eV, and energies are taken to zero width. It was relaxed on 3×3×1 k-points, and its energy is on 9×7×2. The DFT code's search for lower electronic states ran on each final structure, on the coarser mesh, and included magnetic ones. PBEsol and RPBE repeated the main sites as single points on r²SCAN's structures, at 390 and 390 eV. The structures were scaled by 0.998 for PBEsol and 1.013 for RPBE, which brings the pure host to that functional's own volume. There is no spin–orbit coupling, and no vibration or temperature. Neighbours are listed out to 3.15 Å, or to 1.22 times the nearest one's distance if that is more.", "known_errors": "These segregation energies haven't been checked against measurements. Wider or longer cells, or denser k-meshes, moved the energies of ten substitutional solutes in nonmagnetic elemental metals by 0.005 eV (5%) on average, and at most by 0.02. Larger cells weren't tried in compounds. A search with three times the starts and no symmetry changed one of 13 cases drawn at random, none of them an interstitial, by over 0.01 eV. That was Ni in TiN, by 0.06, which can leave its site in several directions. A metal's expansion is an estimate, corrected by the finer mesh's stress and a guessed stiffness, and can differ by 0.05 Å from its relaxed structure's.", "doubts": ["Some of these results are doubtful; see the notes after them."], "segregation_energy_on_the_site_nearest_the_fault's_middle_eV": {"r2SCAN": -0.181, "PBEsol": -0.359, "RPBE": -0.251}, "agreement": "The methods agree on the sign. They span 0.178, or 68% of their mean size.", "sites": [{"height_ang": -0.59, "segregation_energy_eV": {"r2SCAN": -0.181, "PBEsol": -0.359, "RPBE": -0.251}, "r2SCAN": {"without_the_guest": {"neighbours_ang": "2 Ru at 2.499, 1 Al at 2.580, 1 Al at 2.591, 1 Al at 2.643, 2 Al at 2.650, 1 Ru at 2.697, 2 Ru at 2.894, 1 Al at 2.903, 1 Ru at 2.975", "bader_charge_e": -1.26}, "neighbours_ang": "2 Ru at 2.466, 1 Ru at 2.585, 1 Al at 2.599, 1 Al at 2.625, 2 Al at 2.660, 1 Al at 2.728, 1 Al at 2.879, 2 Ru at 2.954, 1 Ru at 2.963", "move_off_the_site_ang": 0.09, "bader_charge_e": -0.05, "moment_muB": 2.81, "segregation_on_the_coarser_mesh_eV": -0.189}}, {"height_ang": -1.69, "segregation_energy_eV": {"r2SCAN": 0.563, "PBEsol": 0.256, "RPBE": 0.364}, "r2SCAN": {"without_the_guest": {"neighbours_ang": "2 Al at 2.511, 1 Al at 2.589, 1 Al at 2.594, 2 Al at 2.648, 1 Ru at 2.697, 1 Al at 2.722, 1 Al at 2.814, 2 Ru at 2.894, 1 Ru at 3.060, 2 Ru at 3.076", "bader_charge_e": -2.3}, "neighbours_ang": "1 Al at 2.573, 2 Al at 2.586, 1 Ru at 2.593, 2 Al at 2.684, 1 Al at 2.703, 1 Al at 2.759, 2 Ru at 2.796, 1 Ru at 2.938, 1 Al at 2.946, 2 Ru at 3.060", "move_off_the_site_ang": 0.09, "bader_charge_e": -0.39, "moment_muB": 2.53, "segregation_on_the_coarser_mesh_eV": 0.561}}, {"height_ang": -3.02, "segregation_energy_eV": {"r2SCAN": 0.547}, "r2SCAN": {"without_the_guest": {"neighbours_ang": "1 Al at 2.486, 2 Al at 2.516, 1 Al at 2.580, 3 Al at 2.590, 1 Al at 2.602, 1 Ru at 2.975, 2 Ru at 2.997, 1 Ru at 3.002, 2 Ru at 3.076", "bader_charge_e": -2.39}, "neighbours_ang": "1 Al at 2.568, 3 Al at 2.592, 2 Al at 2.617, 1 Al at 2.639, 1 Al at 2.650, 1 Ru at 2.805, 2 Ru at 2.888, 1 Ru at 2.975, 2 Ru at 3.078", "move_off_the_site_ang": 0.1, "bader_charge_e": -0.52, "moment_muB": 2.41, "segregation_on_the_coarser_mesh_eV": 0.544}}, {"height_ang": -10.35, "segregation_energy_eV": {"r2SCAN": -0.007}, "r2SCAN": {"without_the_guest": {"neighbours_ang": "8 Al at 2.583, 6 Ru at 2.983", "bader_charge_e": -2.12}, "neighbours_ang": "2 Al at 2.657, 5 Al at 2.671, 1 Al at 2.675, 3 Ru at 2.884, 3 Ru at 2.891", "move_off_the_site_ang": 0.0, "bader_charge_e": -0.15, "moment_muB": 2.78, "segregation_on_the_coarser_mesh_eV": -0.005}}, {"height_ang": -11.57, "role": "the reference", "stands_at_eV": 0.0, "r2SCAN": {"without_the_guest": {"neighbours_ang": "8 Al at 2.583, 6 Ru at 2.983", "bader_charge_e": -2.12}, "neighbours_ang": "2 Al at 2.657, 4 Al at 2.670, 2 Al at 2.676, 4 Ru at 2.887, 2 Ru at 2.892", "move_off_the_site_ang": 0.0, "bader_charge_e": -0.15, "moment_muB": 2.78}}], "relaxation_volume_at_the_reference_from_the_cell's_pressure_r2SCAN_ang3": 0.4, "clean_fault_r2SCAN": {"energy_mJ_per_m2": 942, "expansion_along_the_normal_ang": 0.1, "volume_for_each_site_ang3": 13.33}, "perfect_crystal_r2SCAN": {"space_group": "Pm-3m (221)", "unstrained_cell_to_which_the_indices_refer": {"a_ang": 2.983, "b_ang": 2.983, "c_ang": 2.983, "alpha": 90.0, "beta": 90.0, "gamma": 90.0}, "bulk_modulus_at_fixed_shape_and_sites_GPa": 220}, "structures_r2SCAN": {"about": "The atoms are those nearest the guest, in Å from it, with z along the fault's normal.", "cell_ang": [[8.438, 0.0, 0.0], [0.0, 10.334, 0.0], [0.0, -1.344, 24.459]], "at_a_height_of_-0.59_ang": ["Fe 0.000 0.000 0.000", "Ru 2.099 0.491 1.199", "Ru -2.099 0.491 1.199", "Ru 0.000 -1.195 2.292", "Al 0.000 2.594 -0.162", "Al 0.000 -2.621 -0.146", "Al 2.109 -0.882 -1.360", "Al -2.109 -0.882 -1.360", "Al 0.000 0.933 -2.563", "Al 0.000 1.389 2.522", "Ru 2.113 1.697 -1.175", "Ru -2.113 1.697 -1.175", "Ru 0.000 -1.657 -2.456", "Al 2.112 -2.099 1.311", "Al -2.112 -2.099 1.311", "Al 2.103 3.066 1.325", "Al -2.103 3.066 1.325", "Ru 4.219 0.048 -0.089", "Ru 2.115 -3.464 -1.171", "Ru -2.115 -3.464 -1.171", "Al 2.107 -0.406 3.700", "Al -2.107 -0.406 3.700", "Ru 2.105 0.065 -3.737", "Ru -2.105 0.065 -3.737", "Ru 0.000 3.496 -2.490", "Al 0.000 -3.780 2.527", "Ru 0.000 3.980 2.336", "Ru 2.109 2.184 3.654", "Ru -2.109 2.184 3.654"], "at_the_reference": ["Fe 0.000 0.000 0.000", "Al 0.000 2.657 -0.004", "Al 0.000 -2.658 -0.001", "Al -2.180 0.894 1.255", "Al 2.180 0.894 1.255", "Al -2.180 -0.891 -1.260", "Al 2.180 -0.891 -1.260", "Al 0.000 -0.895 2.521", "Al 0.000 0.896 -2.522", "Ru 0.000 1.664 2.356", "Ru -2.044 -1.666 1.178", "Ru 0.000 -1.663 -2.361", "Ru 2.044 -1.666 1.178", "Ru -2.044 1.668 -1.183", "Ru 2.044 1.668 -1.183", "Ru 4.219 -0.001 -0.001", "Ru -2.115 0.003 3.656", "Ru 2.115 0.003 3.656", "Ru -2.115 0.002 -3.662", "Ru 2.115 0.002 -3.662", "Ru 0.000 -3.456 2.439", "Ru -2.115 -3.453 -1.223", "Ru 2.115 -3.453 -1.223", "Ru -2.115 3.456 1.217", "Ru 2.115 3.456 1.217", "Ru 0.000 3.457 -2.443"]}, "notes_on_the_results": {"doubts": ["In PBEsol the largest moments at the main sites are 2.26, 2.05 and 1.66 μB, unlike r²SCAN's, so its energies are of another magnetic state."]}, "run_times": ["r²SCAN relaxation of the perfect crystal, in the DFT code (2 atoms): 15 s on 8 vCPUs (AMD EPYC).", "a search of a boundary's structures on the learned potential PET-MAD (40 atoms): 31 s on 16 vCPUs (Intel Xeon).", "r²SCAN relaxation of a fault, with single points of it and of the perfect crystal, in the DFT code (40 atoms): 887 s on 16 vCPUs (AMD EPYC).", "a search of a guest's sites and forms on the learned potential PET-MAD (160 atoms): 48 s on 16 vCPUs (AMD EPYC).", "r²SCAN runs of the wide cell without a guest, in the DFT code, 2 runs (160 atoms): 278 to 304 s each on 16 vCPUs (AMD EPYC, Intel Xeon 6975P-C).", "r²SCAN relaxation and single point of a guest at one site, in the DFT code, 5 runs (160 atoms): 1,835 to 3,386 s each on 32 vCPUs (AMD EPYC 9755).", "PBEsol search for the perfect crystal's volume, in the DFT code (2 atoms): 6 s on 8 vCPUs (AMD EPYC).", "PBEsol single points on r²SCAN's structures, in the DFT code, 3 runs (160 atoms): 29 s each on one H100.", "RPBE search for the perfect crystal's volume, in the DFT code (2 atoms): 9 s on 8 vCPUs (AMD EPYC).", "RPBE single points on r²SCAN's structures, in the DFT code, 3 runs (160 atoms): 31 s each on one H100."]}